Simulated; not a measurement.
{"material": "I4/mmm WSi₂(101) on P2₁/c TlAsS₂(001)", "family": "metals on semiconductors and insulators", "design": {"substrate": "TlAsS2", "film": "WSi2", "fit": 1}, "method": "One abrupt interface between two stoichiometric slabs in vacuum, at 0 K, with the film strained to the substrate. Indices are on the axes of each space group's standard setting. Each crystal was relaxed beforehand in r²SCAN+rVV10 in VASP. The learned potential PET-MAD ranked its faces and endings, and with D3 chose the arrangement, and but for magnetic metals and some other magnets set the film's thinning and inner displacements and each slab's far face, which DFT holds as they are. r²SCAN+rVV10 in our DFT code (PAW, 480 eV, dipole correction) relaxed up to 6 Å on each side of the interface, and the same atoms of each slab alone, for up to three pairs of endings. The values are those of the pair with the highest work of separation less the cost of its two cuts, which is the potential's less what the bare slabs gain in DFT. Band edges are those of the unstrained bulk crystals in HSE06, plus any spin–orbit shift from r²SCAN in VASP, lined up by the atoms' potentials in each slab's middle, and followed to the interface along any field there.", "check_against_measurements": {"summary": "The barriers were compared with published measurements on 249 pairs, whatever face was measured and with a pair's two barriers related by its measured gap, and were 0.45 eV off for electrons and 0.53 for holes (root mean square), with the largest misses on wide gaps. Their differences between two substrates under one metal beat predicting none, though for electrons only narrowly without the gaps of over 5 eV, but those between two metals on one substrate didn't: they were 0.44 eV off against 0.38, though 70% of those measured at 0.2 eV or more had the right sign. The works were compared with those of 62 pairs, mostly from liquid drops on ceramics or glass and then raised by 28% (the median by which the solid metals' calculated surface energies exceed their liquids' measured surface tensions), and were 0.76 J/m² too high on average, most of all on nitrides, SiC and diamond, and their differences were worse than predicting none (1.04 against 0.54 J/m²). The dipole is unchecked. Where two metals' barriers were calculated to differ by 0.65 eV or more, the measured difference was typically a third of that, so a ranking of metals is the calculation's, and may not hold in real contacts. The 25 electron barriers that were calculated at 0.6 eV or less, with 1.5 eV or more for holes, were 0.5 eV too low on average. About a fifth of the library was added after this comparison: most of its magnets, ordered alloys and semimetals, every crystal of over 24 atoms, and those with Pr, Nd or a noble gas. Eleven electron barriers with those metals, seven of them Cr's, were then 0.77 eV off, or 0.43 without Cr on BN, which was 2.2 eV too low. Three more were stopped unfinished.", "properties": {"electron barrier": {"bar": "missed, with an error in a change of substrate of 0.63 eV, against a bar of 0.40 and 1.31 for predicting no change", "least_change_taken_as_resolved": "0.65 eV"}, "hole barrier": {"bar": "missed, with an error in a change of substrate of 0.80 eV, against a bar of 0.40 and 1.71 for predicting no change", "least_change_taken_as_resolved": "0.8 eV"}}, "failed": {"a barrier's change between two metals on one substrate": "an error of 0.44 eV, against a bar of 0.40 and 0.38 for predicting no change", "work of separation": "an error in a change of 1.04 J/m², against a bar of 0.45 and 0.54 for predicting no change"}}, "known_limit": "Against measurements of liquid metals on crystals with a gap, this method's works of separation did worse than predicting no change. They are those of ideal, clean faces, and can be many times the measured ones, above all on diamond, SiC and nitrides.", "warnings": ["Only those faces of TlAsS₂ that have small cells were tried, so it may have one of lower energy.", "Nothing tests how far the two crystals would react in time, or whether this interface could be grown. Other faces, endings or oxygen contents can give very different values."], "caution": "Some of these results are doubtful; see the notes after them.", "substrate": {"formula": "TlAsS2", "space_group": "P2_1/c", "lattice_lengths_A": [6.108, 11.357, 12.302], "face": "(001)", "cells_in_the_ending": 1, "outer_planes_before_relaxing": "Tl, TlS at 0.7 Å, AsS at 1.1 Å, S₂ at 1.5 Å", "on_the_relaxed_bare_face": "each element's outermost atom lies at a depth of 0.0 Å for Tl, 0.7 Å for S and 0.9 Å for As", "hse06_gap_eV": 2.16, "r2scan_rvv10_gap_without_spin_orbit_coupling_eV": 1.78, "spin_orbit_coupling_included": true, "bare_ionisation_energy_eV": 5.24, "bare_electron_affinity_eV": 3.09}, "film": {"formula": "WSi2", "space_group": "I4/mmm", "lattice_lengths_A": [3.204, 3.204, 7.795], "face": "(101)", "cells_in_the_ending": 1, "outer_planes_before_relaxing": "Si, W at 1.0 Å, Si at 2.0 Å, Si at 3.0 Å", "on_the_relaxed_bare_face": "each element's outermost atom lies at a depth of 0.0 Å for Si and 0.9 Å for W", "note": "The lattice lengths are the unstrained crystal's, and the bare levels the strained film's.", "bare_work_function_eV": 5.17}, "fit": "10 cells of WSi₂(101) on 2 of TlAsS₂(001), with [17-1] along [100], in 138.7 Å² and 248 atoms; the film is strained by +2.0% and +0.8% in the plane and −0.5% along its normal", "values": {"electron_barrier_eV": 0.95, "hole_barrier_eV": 1.2, "work_of_separation_J_per_m2": 1.19, "shortest_distance_across_A": 2.13, "interface_dipole_eV": 1.14}, "standard_errors": {}, "definitions": {"electron_barrier_eV": "The substrate's conduction edge less the Fermi level.", "hole_barrier_eV": "The Fermi level less the substrate's valence edge.", "work_of_separation_J_per_m2": "The energy to part the interface into two relaxed slabs, with the film still strained.", "shortest_distance_across_A": "The shortest distance between an atom of the substrate and one of the film.", "interface_dipole_eV": "How far joining raises the film's levels against the substrate's, from where a common vacuum level puts them."}, "search": ["the learned potential PET-MAD, with D3's dispersion, relaxed 32 placings, and has a work of separation of 1.30 J/m² for this one", "TlAsS₂ ends, before relaxing and in one cell of its face, in Tl, TlS at 0.7 Å, AsS at 1.1 Å, S₂ at 1.5 Å", "WSi₂ ends, before relaxing and in one cell of its face, in Si, W at 1.0 Å, Si at 2.0 Å, Si at 3.0 Å"], "other_endings": [], "bonding": "shortest distance across 2.13 Å (Si–S, the film's atom first); contacts within 1.17 times their covalent radii and 0.7 Å of both atoms' shortest: Si–S 5.0 per nm² at 2.13–2.31 Å, Si–As 2.2 per nm² at 2.40–2.55 Å, W–S 3.6 per nm² at 2.49–2.56 Å, W–As 0.7 per nm² at 2.55 Å, W–Tl 1.4 per nm² at 2.88–3.33 Å, Si–Tl 1.4 per nm² at 2.94–2.96 Å", "structure": {"cell_A": [[-12.217, 0.0, 0.0], [-6.108, -11.357, 0.0], [0.0, 0.0, 48.0]], "symbols": "Tl Tl S As S S S As As S S S As S Tl Tl Tl Tl S As S S S As As S S S As S Tl Tl Tl Tl S As S S S As As S S S As S Tl Tl Tl Tl S As S S S As As S S S As S Tl Tl Tl Tl S As S S S As As S S S As S Tl Tl Tl Tl S As S S S As As S S S As S Tl Tl Tl Tl S As S S S As As S S S As S Tl Tl Tl Tl S As S S S As As S S S As S Tl Tl Si W Si Si W Si Si W Si Si W Si Si W Si Si W Si Si W Si Si W Si Si W Si Si W Si Si W Si Si W Si Si W Si Si W Si Si W Si Si W Si Si W Si Si W Si Si W Si Si W Si Si W Si Si W Si Si W Si Si W Si Si W Si Si W Si Si W Si Si W Si Si W Si Si W Si Si W Si Si W Si Si W Si Si W Si Si W Si Si W Si Si W Si Si W Si Si W Si Si W Si", "substrate_atoms": 128, "positions_from_the_learned_potential_A": [[-7.01, -1.88, 6.69], [-10.26, -4.95, 7.09], [-10.16, -1.94, 7.44], [-9.11, -10.18, 7.64], [-6.94, -10.52, 7.72], [-9.2, -7.93, 8.03], [-7.19, -5.13, 8.06], [-6.94, -7.46, 8.24], [-9.91, -1.75, 9.6], [-9.7, -10.8, 9.82], [-7.66, -2.25, 9.84], [-9.96, -4.93, 10.09], [-7.79, -4.55, 10.21], [-6.68, -7.6, 10.41], [-6.63, -10.54, 10.72], [-9.86, -7.71, 11.27], [-11.49, -3.55, 12.58], [-8.74, -0.62, 13.16], [-8.55, -3.55, 13.43], [-7.4, -6.67, 13.57], [-11.34, -6.32, 13.74], [-7.57, -8.95, 13.95], [-11.76, -0.43, 14.14], [-11.45, -9.48, 14.29], [-8.36, -3.8, 15.58], [-8.04, -6.11, 15.74], [-6.13, -3.27, 15.93], [-8.46, -0.64, 16.13], [-6.29, -0.99, 16.3], [-11.25, -9.23, 16.45], [-11.06, -6.3, 16.72], [-8.31, -9.23, 17.29], [-9.97, -2.13, 18.54], [-7.22, -5.05, 19.12], [-7.04, -2.12, 19.39], [-11.99, -10.36, 19.53], [-9.82, -10.72, 19.7], [-12.16, -8.09, 19.91], [-10.24, -5.25, 20.1], [-9.93, -7.56, 20.25], [-6.84, -1.88, 21.55], [-6.53, -10.92, 21.7], [-10.72, -2.41, 21.89], [-6.94, -5.04, 22.09], [-10.89, -4.69, 22.26], [-9.73, -7.8, 22.41], [-9.55, -10.73, 22.68], [-6.8, -7.81, 23.25], [-8.35, -3.6, 24.53], [-11.34, -0.88, 25.39], [-11.44, -3.9, 25.82], [-10.61, -6.97, 25.62], [-8.47, -6.5, 25.62], [-10.53, -9.26, 25.98], [-8.04, -0.46, 26.03], [-8.38, -9.85, 25.52], [-12.11, -4.56, 27.8], [-11.21, -6.64, 27.88], [-10.31, -3.53, 29.14], [-12.78, -1.18, 29.38], [-10.53, -1.29, 28.65], [-10.07, -9.21, 29.44], [-8.24, -5.48, 28.34], [-13.29, -9.42, 28.82], [-13.12, -1.88, 6.69], [-4.15, -4.95, 7.09], [-4.05, -1.94, 7.44], [-15.22, -10.18, 7.64], [-13.04, -10.52, 7.72], [-15.31, -7.93, 8.03], [-13.3, -5.13, 8.06], [-13.05, -7.46, 8.24], [-3.8, -1.75, 9.6], [-15.81, -10.8, 9.82], [-1.55, -2.25, 9.84], [-3.85, -4.93, 10.09], [-13.9, -4.55, 10.21], [-12.79, -7.6, 10.41], [-12.74, -10.54, 10.72], [-15.97, -7.71, 11.27], [-5.38, -3.55, 12.58], [-2.63, -0.62, 13.16], [-2.45, -3.55, 13.43], [-13.51, -6.67, 13.57], [-5.23, -6.32, 13.74], [-13.68, -8.95, 13.95], [-5.65, -0.43, 14.14], [-5.34, -9.48, 14.29], [-2.25, -3.8, 15.58], [-14.15, -6.11, 15.74], [-12.23, -3.27, 15.93], [-2.35, -0.64, 16.13], [-12.4, -0.99, 16.3], [-5.14, -9.23, 16.45], [-4.96, -6.3, 16.72], [-14.42, -9.23, 17.29], [-3.86, -2.13, 18.54], [-13.33, -5.05, 19.12], [-13.15, -2.12, 19.39], [-5.88, -10.36, 19.53], [-15.93, -10.72, 19.7], [-6.05, -8.09, 19.91], [-4.13, -5.25, 20.1], [-16.04, -7.56, 20.25], [-12.95, -1.88, 21.55], [-12.63, -10.92, 21.7], [-4.61, -2.41, 21.89], [-13.05, -5.04, 22.09], [-4.78, -4.69, 22.26], [-15.84, -7.8, 22.41], [-15.66, -10.73, 22.68], [-12.9, -7.81, 23.25], [-2.2, -3.53, 24.61], [-5.2, -0.96, 25.1], [-5.4, -3.92, 25.51], [-4.2, -6.94, 25.5], [-14.35, -6.27, 25.7], [-16.18, -9.18, 26.01], [-2.26, -0.5, 26.29], [-13.94, -9.64, 26.06], [-5.55, -4.38, 27.64], [-5.09, -6.6, 27.66], [-3.45, -3.42, 28.49], [-6.99, -1.69, 29.3], [-4.52, -1.35, 29.15], [-16.72, -9.62, 29.46], [-14.57, -6.26, 28.88], [-7.42, -8.87, 28.13], [-9.91, -9.26, 41.31], [-2.91, -0.22, 40.41], [-8.13, -9.34, 39.52], [-10.32, -8.19, 38.54], [-9.45, -10.47, 37.52], [-8.57, -8.21, 36.56], [-7.7, -10.46, 35.59], [-9.88, -9.33, 34.6], [-2.87, -0.27, 33.61], [-8.14, -9.34, 32.65], [-4.23, -1.39, 31.69], [-9.35, -10.61, 30.84], [-0.75, -1.31, 41.31], [-12.07, -3.63, 40.41], [-11.19, -1.39, 39.52], [-1.16, -0.24, 38.54], [-12.5, -2.52, 37.52], [-11.62, -0.26, 36.56], [-10.76, -2.52, 35.58], [-12.93, -1.38, 34.6], [-12.06, -3.68, 33.6], [-11.18, -1.38, 32.65], [-13.38, -4.83, 31.74], [-12.53, -2.69, 30.92], [-6.85, -8.13, 41.31], [-5.96, -10.44, 40.41], [-5.08, -8.2, 39.52], [-7.27, -7.05, 38.54], [-6.39, -9.33, 37.52], [-5.51, -7.07, 36.56], [-16.86, -9.33, 35.59], [-6.82, -8.2, 34.62], [-5.94, -10.48, 33.62], [-5.08, -8.2, 32.64], [-1.1, -0.24, 31.69], [-6.36, -9.36, 30.77], [-9.91, -4.72, 41.31], [-9.02, -7.04, 40.41], [-8.13, -4.79, 39.52], [-10.32, -3.64, 38.54], [-9.45, -5.92, 37.52], [-8.57, -3.67, 36.56], [-7.7, -5.92, 35.59], [-9.88, -4.79, 34.6], [-8.99, -7.06, 33.61], [-8.11, -4.78, 32.61], [-10.31, -8.23, 31.72], [-9.39, -6.06, 30.87], [-9.91, -0.18, 41.31], [-9.02, -2.49, 40.41], [-8.13, -0.25, 39.52], [-16.43, -10.46, 38.54], [-9.45, -1.38, 37.52], [-14.68, -10.48, 36.56], [-7.71, -1.38, 35.58], [-9.87, -0.27, 34.62], [-9.0, -2.55, 33.58], [-8.14, -0.23, 32.64], [-10.32, -3.68, 31.63], [-9.46, -1.39, 30.84], [-3.8, -6.99, 41.31], [-15.13, -9.31, 40.41], [-14.24, -7.06, 39.52], [-4.21, -5.92, 38.54], [-15.56, -8.2, 37.52], [-14.68, -5.94, 36.56], [-13.81, -8.19, 35.59], [-15.99, -7.07, 34.62], [-15.1, -9.35, 33.62], [-14.23, -7.06, 32.65], [-16.42, -10.47, 31.8], [-15.55, -8.26, 30.83], [-6.85, -3.58, 41.31], [-5.96, -5.9, 40.41], [-5.08, -3.66, 39.52], [-7.27, -2.51, 38.54], [-6.39, -4.79, 37.52], [-5.51, -2.53, 36.56], [-4.65, -4.78, 35.58], [-6.83, -3.66, 34.61], [-5.95, -5.94, 33.61], [-5.1, -3.66, 32.61], [-7.24, -7.08, 31.74], [-6.31, -4.91, 30.81], [-12.96, -10.4, 41.31], [-5.96, -1.36, 40.41], [-11.19, -10.47, 39.52], [-13.38, -9.32, 38.54], [-6.39, -0.25, 37.52], [-11.62, -9.35, 36.56], [-4.65, -0.24, 35.58], [-12.93, -10.48, 34.6], [-5.97, -1.41, 33.6], [-11.15, -10.46, 32.66], [-7.27, -2.52, 31.68], [-6.36, -0.27, 30.86], [-3.8, -2.45, 41.31], [-2.91, -4.77, 40.41], [-2.02, -2.52, 39.52], [-4.21, -1.37, 38.54], [-3.34, -3.65, 37.52], [-2.46, -1.4, 36.56], [-13.82, -3.65, 35.58], [-3.78, -2.52, 34.6], [-2.91, -4.81, 33.6], [-2.06, -2.52, 32.63], [-4.21, -5.95, 31.74], [-3.32, -3.77, 30.74], [-12.96, -5.85, 41.31], [-12.07, -8.17, 40.41], [-11.19, -5.93, 39.52], [-13.38, -4.78, 38.54], [-12.5, -7.06, 37.52], [-11.62, -4.8, 36.56], [-10.76, -7.05, 35.59], [-12.94, -5.93, 34.63], [-12.06, -8.21, 33.61], [-11.19, -5.93, 32.64], [-13.38, -9.33, 31.69], [-12.42, -7.1, 30.85]], "relaxed_positions_A": [[-7.01, -1.88, 6.69], [-10.26, -4.95, 7.09], [-10.16, -1.94, 7.44], [-9.11, -10.18, 7.64], [-6.94, -10.52, 7.72], [-9.2, -7.93, 8.03], [-7.19, -5.13, 8.06], [-6.94, -7.46, 8.24], [-9.91, -1.75, 9.6], [-9.7, -10.8, 9.82], [-7.66, -2.25, 9.84], [-9.96, -4.93, 10.09], [-7.79, -4.55, 10.21], [-6.68, -7.6, 10.41], [-6.63, -10.54, 10.72], [-9.86, -7.71, 11.27], [-11.49, -3.55, 12.58], [-8.74, -0.62, 13.16], [-8.55, -3.55, 13.43], [-7.4, -6.67, 13.57], [-11.34, -6.32, 13.74], [-7.57, -8.95, 13.95], [-11.76, -0.43, 14.14], [-11.45, -9.48, 14.29], [-8.36, -3.8, 15.58], [-8.04, -6.11, 15.74], [-6.13, -3.27, 15.93], [-8.46, -0.64, 16.13], [-6.29, -0.99, 16.3], [-11.25, -9.23, 16.45], [-11.06, -6.3, 16.72], [-8.31, -9.23, 17.29], [-9.97, -2.13, 18.54], [-7.22, -5.05, 19.12], [-7.04, -2.12, 19.39], [-11.99, -10.36, 19.53], [-9.82, -10.72, 19.7], [-12.16, -8.09, 19.91], [-10.24, -5.25, 20.1], [-9.93, -7.56, 20.25], [-6.84, -1.88, 21.55], [-6.53, -10.92, 21.7], [-10.72, -2.41, 21.89], [-6.94, -5.04, 22.09], [-10.89, -4.69, 22.26], [-9.73, -7.8, 22.41], [-9.55, -10.73, 22.68], [-6.8, -7.81, 23.25], [-8.27, -3.55, 24.43], [-11.37, -0.88, 25.27], [-11.4, -3.86, 25.78], [-10.42, -6.9, 25.58], [-8.3, -6.34, 25.51], [-10.21, -9.18, 25.86], [-8.14, -0.52, 25.88], [-7.98, -9.61, 25.95], [-12.07, -4.65, 27.7], [-10.9, -6.62, 27.86], [-10.49, -3.48, 29.08], [-13.03, -1.26, 29.36], [-10.85, -1.28, 28.53], [-10.13, -9.25, 29.38], [-8.15, -4.7, 27.97], [-13.44, -9.56, 28.77], [-13.12, -1.88, 6.69], [-4.15, -4.95, 7.09], [-4.05, -1.94, 7.44], [-15.22, -10.18, 7.64], [-13.04, -10.52, 7.72], [-15.31, -7.93, 8.03], [-13.3, -5.13, 8.06], [-13.05, -7.46, 8.24], [-3.8, -1.75, 9.6], [-15.81, -10.8, 9.82], [-1.55, -2.25, 9.84], [-3.85, -4.93, 10.09], [-13.9, -4.55, 10.21], [-12.79, -7.6, 10.41], [-12.74, -10.54, 10.72], [-15.97, -7.71, 11.27], [-5.38, -3.55, 12.58], [-2.63, -0.62, 13.16], [-2.45, -3.55, 13.43], [-13.51, -6.67, 13.57], [-5.23, -6.32, 13.74], [-13.68, -8.95, 13.95], [-5.65, -0.43, 14.14], [-5.34, -9.48, 14.29], [-2.25, -3.8, 15.58], [-14.15, -6.11, 15.74], [-12.23, -3.27, 15.93], [-2.35, -0.64, 16.13], [-12.4, -0.99, 16.3], [-5.14, -9.23, 16.45], [-4.96, -6.3, 16.72], [-14.42, -9.23, 17.29], [-3.86, -2.13, 18.54], [-13.33, -5.05, 19.12], [-13.15, -2.12, 19.39], [-5.88, -10.36, 19.53], [-15.93, -10.72, 19.7], [-6.05, -8.09, 19.91], [-4.13, -5.25, 20.1], [-16.04, -7.56, 20.25], [-12.95, -1.88, 21.55], [-12.63, -10.92, 21.7], [-4.61, -2.41, 21.89], [-13.05, -5.04, 22.09], [-4.78, -4.69, 22.26], [-15.84, -7.8, 22.41], [-15.66, -10.73, 22.68], [-12.9, -7.81, 23.25], [-2.16, -3.5, 24.59], [-5.16, -0.87, 25.25], [-5.28, -3.78, 25.55], [-4.28, -6.9, 25.45], [-14.41, -6.26, 25.57], [-16.28, -9.17, 25.97], [-2.0, -0.36, 26.36], [-14.04, -9.7, 26.03], [-5.21, -4.18, 27.73], [-5.12, -6.47, 27.63], [-3.06, -3.67, 28.35], [-7.72, -1.58, 29.36], [-4.53, -0.78, 29.22], [-16.84, -9.63, 29.39], [-14.56, -6.46, 28.65], [-7.59, -8.14, 28.49], [-9.95, -9.27, 41.27], [-2.95, -0.23, 40.37], [-8.17, -9.34, 39.48], [-10.37, -8.19, 38.5], [-9.49, -10.47, 37.48], [-8.61, -8.22, 36.52], [-7.75, -10.47, 35.55], [-9.92, -9.35, 34.56], [-2.92, -0.28, 33.59], [-8.19, -9.35, 32.64], [-4.22, -1.44, 31.66], [-9.32, -10.63, 30.79], [-0.79, -1.32, 41.27], [-12.11, -3.63, 40.37], [-11.23, -1.39, 39.48], [-1.2, -0.24, 38.5], [-12.54, -2.52, 37.48], [-11.66, -0.27, 36.52], [-10.8, -2.53, 35.53], [-12.97, -1.4, 34.57], [-12.09, -3.69, 33.57], [-11.23, -1.42, 32.58], [-13.41, -4.88, 31.73], [-12.61, -2.73, 30.89], [-6.9, -8.13, 41.27], [-6.01, -10.45, 40.37], [-5.12, -8.2, 39.48], [-7.31, -7.06, 38.5], [-6.44, -9.34, 37.48], [-5.56, -7.08, 36.52], [-16.9, -9.34, 35.55], [-6.87, -8.21, 34.57], [-5.97, -10.49, 33.59], [-5.12, -8.21, 32.59], [-1.14, -0.28, 31.7], [-6.37, -9.45, 30.81], [-9.95, -4.72, 41.27], [-9.06, -7.04, 40.37], [-8.17, -4.8, 39.48], [-10.37, -3.65, 38.5], [-9.49, -5.93, 37.48], [-8.61, -3.67, 36.52], [-7.75, -5.94, 35.54], [-9.92, -4.81, 34.55], [-9.03, -7.08, 33.55], [-8.16, -4.8, 32.55], [-10.37, -8.29, 31.66], [-9.45, -6.1, 30.85], [-9.95, -0.18, 41.27], [-9.06, -2.5, 40.37], [-8.17, -0.25, 39.48], [-16.47, -10.46, 38.5], [-9.49, -1.39, 37.48], [-14.72, -10.49, 36.52], [-7.74, -1.4, 35.53], [-9.91, -0.29, 34.58], [-9.04, -2.56, 33.53], [-8.16, -0.28, 32.57], [-10.39, -3.71, 31.59], [-9.54, -1.37, 30.66], [-3.84, -6.99, 41.27], [-15.17, -9.31, 40.37], [-14.28, -7.07, 39.48], [-4.26, -5.92, 38.5], [-15.6, -8.2, 37.48], [-14.72, -5.94, 36.52], [-13.85, -8.21, 35.54], [-16.03, -7.08, 34.58], [-15.15, -9.37, 33.57], [-14.28, -7.1, 32.61], [-16.45, -10.5, 31.75], [-15.59, -8.26, 30.76], [-6.9, -3.59, 41.27], [-6.01, -5.91, 40.37], [-5.12, -3.66, 39.48], [-7.31, -2.51, 38.5], [-6.44, -4.79, 37.48], [-5.56, -2.54, 36.52], [-4.69, -4.8, 35.54], [-6.87, -3.68, 34.58], [-5.99, -5.95, 33.55], [-5.12, -3.67, 32.55], [-7.3, -7.12, 31.64], [-6.33, -4.89, 30.76], [-13.01, -10.4, 41.27], [-6.01, -1.36, 40.37], [-11.23, -10.48, 39.48], [-13.42, -9.33, 38.5], [-6.44, -0.25, 37.48], [-11.66, -9.35, 36.52], [-4.7, -0.26, 35.54], [-12.97, -10.49, 34.55], [-5.99, -1.43, 33.55], [-11.23, -10.52, 32.59], [-7.29, -2.6, 31.67], [-6.39, -0.33, 30.65], [-3.84, -2.45, 41.27], [-2.95, -4.77, 40.37], [-2.07, -2.53, 39.48], [-4.26, -1.38, 38.5], [-3.38, -3.66, 37.48], [-2.5, -1.4, 36.52], [-13.85, -3.66, 35.54], [-3.82, -2.53, 34.57], [-2.95, -4.82, 33.56], [-2.1, -2.56, 32.59], [-4.24, -5.98, 31.69], [-3.32, -3.81, 30.6], [-13.01, -5.86, 41.27], [-12.11, -8.18, 40.37], [-11.23, -5.93, 39.48], [-13.42, -4.79, 38.5], [-12.54, -7.07, 37.48], [-11.66, -4.81, 36.52], [-10.8, -7.07, 35.54], [-12.98, -5.94, 34.58], [-12.11, -8.23, 33.56], [-11.25, -5.96, 32.61], [-13.42, -9.36, 31.64], [-12.48, -7.1, 30.8]], "largest_force_eV_per_A": 0.068}, "notes_on_the_results": {"warnings": ["The joined cell has rearranged, moving an atom of S in TlAsS₂ by 2.8 Å, and another search could end elsewhere.", "The crystals have begun to react or mix, and the values include that. These atoms have lost at least half of their shortest bonds to their own crystal, and are bonded to the other: 4 S of TlAsS₂ (from As to Si) and 1 As of TlAsS₂ (from S to Si)."]}, "run_times": ["structure search with the learned potential PET-MAD and D3 (248 atoms): 513 s on 16 vCPUs (Intel Xeon).", "r²SCAN+rVV10 potentials and edges of a bulk crystal in our DFT code (32 atoms): 12 s on 16 vCPUs (AMD EPYC).", "HSE06 band edges of a bulk crystal in our DFT code (32 atoms): 22 s on 60 vCPUs (AMD EPYC).", "r²SCAN+rVV10 relaxation of a slab in our DFT code, 3 runs (120 to 248 atoms): 110 to 1,776 s each on 16 vCPUs (AMD EPYC).", "r²SCAN+rVV10 single point of a slab in our DFT code (248 atoms): 790 s on 60 vCPUs (AMD EPYC).", "r²SCAN+rVV10 single point of a slab in our DFT code, 2 runs (120 to 128 atoms): 90 to 358 s each on 16 vCPUs (AMD EPYC)."]}